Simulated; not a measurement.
{"formula": "PdAgAu", "space_group": "C2", "property": "Bader charges", "method": {"name": "r²SCAN, with Bader's analysis of the density", "program": "our DFT code", "known_error": "In our tests on over 100 crystals, our DFT code's and VASP's mean charges of an element differed by 0.01 e in the median, and by about 0.3 e at most, in perchlorates, where our DFT code's match a calculation with all the electrons."}, "notes": ["A Bader charge is not an oxidation state: in a salt it's usually smaller, and in an alloy it also counts how the atoms share the space.", "Our own script averages the atoms' charges, and gives any maximum of the density on a bond between two like atoms of a non-metal or metalloid to those atoms.", "Electrons between the atoms, as in an electride, count as an atom's unless the density has a maximum there.", "The values leave out spin–orbit coupling."], "values": {"mean_charges_e": {"Pd": -0.03, "Ag": 0.22, "Au": -0.19}, "mean_basin_volumes_Å3": {"Pd": 16.0, "Ag": 15.2, "Au": 18.1}}, "structure": {"cell": {"a": 4.947, "b": 8.574, "c": 4.95, "beta": 109.79}, "sites": [["Pd", "2a", 0, 0, 0], ["Pd", "2a", 0, 0.335, 0], ["Ag", "2b", 0, 0.1688, 0.5], ["Ag", "2b", 0, 0.5012, 0.5], ["Au", "2a", 0, 0.6681, 0], ["Au", "2b", 0, 0.8379, 0.5]], "relaxed_in": "r²SCAN", "starting_structure": "a guess, made by putting other elements into another crystal's structure, and relaxing or resizing it with learned potentials"}, "ground_state": {"method": "r²SCAN", "program": "our DFT code", "energy_above_hull_meV_per_atom": 0, "magnetic_order": "none"}, "run_times": {"this_property": ["Our DFT code, r²SCAN single point with Bader charges (6 atoms, 10×10×10 k-mesh): 88 s on 4 vCPUs (AMD EPYC)."]}}